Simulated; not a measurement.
{"material": "amorphous Si₄₈Al₄₃Sc₉ oxide", "family": "silicate, aluminate and oxynitride glasses", "design": {"Al": 43, "Mg": 0, "Sr": 0, "La": 0, "Y": 0, "Sc": 9, "Ta": 0, "Ti": 0, "nitrogen": 0}, "nominal_atomic_percent": {"Si": 17.52, "Al": 15.69, "Sc": 3.29, "O": 63.5}, "method": "One small cell of this glass, which a learned potential quenched from the melt. r²SCAN in the DFT code relaxed the atoms without spin, in a cell whose volume the potential had set, and HSE06 was run on the result. A gap lies between a cell's highest filled and lowest empty levels at Γ, so tail and defect states count. The formation energy is from the elements' crystals and O₂ and N₂ molecules, with no correction. The quench is many orders of magnitude faster than any real melt's, and the glass has no hydrogen or pores, so a deposited film may be denser or lighter. This composition may crystallise or unmix when it is really melted.", "check_against_measurements": "None of these values has been checked against measurements.", "atoms_in_the_cell": {"Al": 13, "O": 52, "Sc": 3, "Si": 14}, "shows_crystalline_order": false, "formation_energy_ev_per_atom": -3.035, "r2scan_gap_ev": 4.261, "hse06_gap_ev": 5.573, "relaxation": {"converged": true, "steps": 10, "energy_change_ev": -0.116, "largest_force_left_ev_per_angstrom": 0.036}, "structure_from_the_learned_potential": {"cubic_cell_side_angstrom": 10.307, "positions_angstrom": {"Al": [[5.681, 7.621, 3.116], [0.897, 5.612, 3.595], [6.131, 0.771, 10.212], [3.023, 5.151, 6.103], [9.619, 0.524, 4.048], [0.97, 3.023, 9.077], [5.956, 4.469, 4.524], [8.89, 5.196, 6.237], [4.385, 1.972, 1.758], [9.556, 9.577, 6.804], [7.914, 6.059, 3.642], [8.73, 2.256, 0.362], [7.303, 9.364, 4.518]], "O": [[0.206, 10.211, 2.726], [1.366, 7.391, 4.021], [4.321, 1.114, 0.16], [8.994, 3.433, 6.507], [6.255, 5.506, 3.017], [3.686, 1.188, 7.964], [6.063, 2.434, 7.261], [9.32, 0.679, 0.514], [8.999, 9.586, 5.116], [0.447, 8.835, 0.38], [2.799, 9.487, 9.61], [1.715, 2.879, 2.218], [9.513, 5.61, 3.276], [1.817, 1.671, 9.751], [0.253, 1.844, 4.9], [5.881, 10.279, 8.138], [2.552, 8.316, 1.685], [8.55, 8.744, 1.718], [8.334, 8.99, 7.866], [7.309, 7.705, 3.843], [7.187, 2.089, 9.752], [0.723, 8.709, 6.518], [6.316, 2.907, 3.854], [9.678, 0.957, 7.185], [6.708, 9.496, 0.028], [4.019, 3.698, 1.503], [1.791, 4.49, 4.771], [7.494, 5.218, 5.166], [6.12, 7.43, 1.406], [1.922, 4.319, 10.118], [3.786, 1.363, 3.308], [5.576, 9.504, 3.602], [2.566, 6.832, 6.14], [8.286, 2.825, 1.972], [4.056, 7.137, 3.412], [8.04, 7.112, 10.046], [6.574, 4.994, 9.564], [6.483, 9.067, 6.023], [2.998, 9.413, 4.149], [8.191, 5.541, 7.803], [4.645, 0.711, 5.661], [6.08, 1.456, 1.737], [1.897, 7.003, 9.576], [10.225, 6.247, 5.856], [1.929, 5.466, 2.176], [6.264, 7.459, 8.18], [1.111, 2.95, 7.302], [4.037, 5.854, 10.24], [9.556, 3.222, 9.462], [4.476, 4.578, 5.361], [7.865, 0.774, 3.638], [2.926, 4.988, 7.877]], "Sc": [[2.06, 2.614, 4.1], [7.527, 3.403, 8.27], [5.521, 5.352, 0.993]], "Si": [[5.116, 1.142, 7.177], [4.315, 0.065, 4.219], [1.959, 8.374, 0.155], [7.25, 6.335, 8.86], [10.185, 2.301, 6.505], [7.182, 2.05, 2.833], [2.746, 8.044, 3.271], [6.763, 8.933, 7.583], [3.067, 0.765, 9.397], [1.121, 7.364, 5.78], [2.376, 4.127, 1.44], [9.825, 9.731, 1.334], [7.381, 8.243, 0.713], [2.757, 5.638, 9.317]]}}, "structure_relaxed_by_dft": {"cubic_cell_side_angstrom": 10.307, "positions_angstrom": {"Al": [[5.697, 7.577, 3.127], [0.894, 5.619, 3.58], [6.145, 0.774, 10.191], [3.065, 5.172, 6.103], [9.615, 0.507, 4.062], [0.981, 3.003, 9.081], [5.981, 4.47, 4.537], [8.905, 5.185, 6.251], [4.409, 1.969, 1.771], [9.55, 9.565, 6.831], [7.941, 6.072, 3.648], [8.735, 2.278, 0.362], [7.283, 9.38, 4.526]], "O": [[0.191, 10.221, 2.718], [1.367, 7.38, 4.024], [4.329, 1.129, 0.159], [8.995, 3.415, 6.528], [6.255, 5.53, 3.038], [3.667, 1.195, 7.965], [6.033, 2.431, 7.238], [9.273, 0.682, 0.515], [8.984, 9.588, 5.139], [0.458, 8.893, 0.336], [2.83, 9.476, 9.619], [1.683, 2.903, 2.216], [9.522, 5.608, 3.237], [1.811, 1.644, 9.772], [0.261, 1.824, 4.925], [5.876, 10.287, 8.134], [2.544, 8.3, 1.682], [8.568, 8.723, 1.692], [8.312, 8.962, 7.862], [7.317, 7.717, 3.854], [7.192, 2.11, 9.734], [0.727, 8.701, 6.543], [6.319, 2.91, 3.849], [9.671, 0.948, 7.226], [6.702, 9.497, 0.045], [4.018, 3.696, 1.523], [1.824, 4.462, 4.736], [7.526, 5.216, 5.162], [6.147, 7.414, 1.404], [1.931, 4.314, 10.12], [3.773, 1.376, 3.312], [5.566, 9.514, 3.601], [2.584, 6.839, 6.136], [8.297, 2.854, 1.968], [4.06, 7.138, 3.427], [8.039, 7.124, 10.005], [6.549, 5.018, 9.56], [6.442, 9.077, 6.016], [2.983, 9.411, 4.132], [8.162, 5.517, 7.797], [4.612, 0.718, 5.656], [6.101, 1.466, 1.728], [1.896, 7.009, 9.572], [10.256, 6.22, 5.858], [1.951, 5.486, 2.172], [6.24, 7.45, 8.154], [1.125, 2.927, 7.314], [4.021, 5.852, 10.27], [9.585, 3.222, 9.472], [4.516, 4.577, 5.397], [7.872, 0.784, 3.629], [2.928, 5.005, 7.883]], "Sc": [[2.027, 2.605, 4.078], [7.49, 3.387, 8.241], [5.522, 5.37, 0.99]], "Si": [[5.093, 1.125, 7.172], [4.298, 0.058, 4.212], [1.959, 8.38, 0.154], [7.237, 6.341, 8.838], [10.182, 2.281, 6.537], [7.198, 2.063, 2.827], [2.74, 8.031, 3.27], [6.739, 8.924, 7.572], [3.072, 0.756, 9.407], [1.128, 7.36, 5.805], [2.387, 4.147, 1.442], [9.812, 9.744, 1.324], [7.391, 8.236, 0.693], [2.752, 5.646, 9.321]]}}, "run_times": ["a learned potential's quench at 7 K/ps in LAMMPS, 4 melts to a run, 4 runs (400 atoms): 2,772 to 3,060 s each on 4 vCPUs (AMD EPYC, Intel Xeon).", "a learned potential's quench of 6 small cells in LAMMPS (82 atoms): 163 s on 4 vCPUs (AMD EPYC).", "r²SCAN relaxation, 6 runs (77 to 82 atoms): 18 to 94 s each on 16 vCPUs (AMD EPYC, Intel Xeon).", "r²SCAN single point, 6 runs (77 to 82 atoms): 5 to 11 s each on 16 vCPUs (AMD EPYC, Intel Xeon).", "HSE06 single point, 6 runs (77 to 82 atoms): 12 to 25 s each on 16 vCPUs (AMD EPYC, Intel Xeon)."]}